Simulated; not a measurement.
{"series": "The clean faces of Mo3Si in Pm-3n (223)", "what_changes": "the face and its ending", "about": "These values are gathered from the members' own records, and the series may have further members that aren't given here. A pair of members is compared in the methods that have both. The methods disagree on it if two put it in opposite orders, each by more than any stated margin, and it's otherwise too close to tell if one is within that margin. Signs are counted likewise. A percentage is null where the mean size is within the margin. Agreement between methods doesn't show that they're right.", "quantities": [{"quantity": "the surface energy, in J/m²", "methods_and_checks": ["Plane-wave PAW DFT, with no Hubbard U or spin–orbit coupling. rev-vdW-DF2 made the structures, and the other functionals are single points on those. Each energy had a search for lower electronic states, and is extrapolated to no smearing. optB88-vdW is close kin to rev-vdW-DF2, so their agreement shows little, and RPBE has no dispersion, which leaves layered and molecular crystals strained or unbound. Each slab is at least 12 Å thick, with the same ending on both sides and its middle held, and was shaken and relaxed in the face's smallest cell, so no larger reconstruction was searched. optB88-vdW and RPBE have spin on a slab only where rev-vdW-DF2 found a moment. Only up to nine faces with the smallest cells were tried, and none whose two sides can't be alike. Surface energies are at the middle of the range of chemical potentials, whose limits are where the film lies beside its neighbours among the solids that were calculated, by each functional's static energies. The indices are those of a cell with sides of 4.891, 4.891 and 4.891 Å. These surface energies and work functions haven't been checked against measurements."], "members": [{"member": "(110), ending 3, whose outer planes as cut, with their depths in Å, are Si2 0.0; Mo2 0.9; Mo2 1.7; Mo2 2.6", "rev-vdW-DF2": 2.3, "r²SCAN+rVV10": 2.51, "optB88-vdW": 2.09, "RPBE": 1.89}, {"member": "(100), ending 1, whose outer planes as cut, with their depths in Å, are Mo2Si 0.0; Mo 1.2; Mo2Si 2.4; Mo 3.7", "rev-vdW-DF2": 2.6, "r²SCAN+rVV10": 2.84, "optB88-vdW": 2.42, "RPBE": 2.17}, {"member": "(210), ending 1, whose outer planes as cut, with their depths in Å, are Si 0.0; Mo 0.5; Mo4Si 1.1; Mo 1.6", "rev-vdW-DF2": 2.76, "r²SCAN+rVV10": 3.0, "optB88-vdW": 2.58, "RPBE": 2.31}, {"member": "(210), ending 4, whose outer planes as cut, with their depths in Å, are Mo 0.0; Si 0.5; Mo 1.1; Mo4Si 1.6", "rev-vdW-DF2": 2.92, "r²SCAN+rVV10": 3.17, "optB88-vdW": 2.73, "RPBE": 2.47}, {"member": "(211), ending 1, whose outer planes as cut, with their depths in Å, are Mo2 0.0; Mo2Si2 0.5; Mo2 1.0; Mo2 2.0", "rev-vdW-DF2": 2.93, "r²SCAN+rVV10": 3.17, "optB88-vdW": 2.74, "RPBE": 2.44}, {"member": "(110), ending 2, whose outer planes as cut, with their depths in Å, are Mo2 0.0; Si2 0.9; Mo2 1.7; Mo2 2.6", "rev-vdW-DF2": 2.97, "r²SCAN+rVV10": 3.22, "optB88-vdW": 2.77, "RPBE": 2.51}, {"member": "(111), ending 1, whose outer planes as cut, with their depths in Å, are Si 0.0; Mo3 0.7; Si 1.4; Mo3 2.1", "rev-vdW-DF2": 2.97, "r²SCAN+rVV10": 3.23, "optB88-vdW": 2.77, "RPBE": 2.51}, {"member": "(211), ending 2, whose outer planes as cut, with their depths in Å, are Mo2Si2 0.0; Mo2 0.5; Mo2 1.5; Mo2Si2 2.0", "rev-vdW-DF2": 3.12, "r²SCAN+rVV10": 3.38, "optB88-vdW": 2.92, "RPBE": 2.66}, {"member": "(210), ending 2, whose outer planes as cut, with their depths in Å, are Mo 0.0; Mo4Si 0.5; Mo 1.1; Si 1.6", "rev-vdW-DF2": 3.18, "r²SCAN+rVV10": 3.44, "optB88-vdW": 2.99, "RPBE": 2.7}, {"member": "(210), ending 3, whose outer planes as cut, with their depths in Å, are Mo4Si 0.0; Mo 0.5; Si 1.1; Mo 1.6", "rev-vdW-DF2": 3.18, "r²SCAN+rVV10": 3.44, "optB88-vdW": 2.98, "RPBE": 2.71}, {"member": "(100), ending 2, whose outer planes as cut, with their depths in Å, are Mo 0.0; Mo2Si 1.2; Mo 2.4; Mo2Si 3.7", "rev-vdW-DF2": 3.23, "r²SCAN+rVV10": 3.49, "optB88-vdW": 3.03, "RPBE": 2.74}, {"member": "(211), ending 3, whose outer planes as cut, with their depths in Å, are Mo2 0.0; Mo2 1.0; Mo2Si2 1.5; Mo2 2.0", "rev-vdW-DF2": 3.34, "r²SCAN+rVV10": 3.6, "optB88-vdW": 3.14, "RPBE": 2.83}, {"member": "(111), ending 2, whose outer planes as cut, with their depths in Å, are Mo3 0.0; Si 0.7; Mo3 1.4; Si 2.1", "rev-vdW-DF2": 3.39, "r²SCAN+rVV10": 3.65, "optB88-vdW": 3.2, "RPBE": 2.88}, {"member": "(110), ending 1, whose outer planes as cut, with their depths in Å, are Mo2 0.0; Mo2 0.9; Si2 1.7; Mo2 2.6", "rev-vdW-DF2": 3.54, "r²SCAN+rVV10": 3.82, "optB88-vdW": 3.35, "RPBE": 3.06}, {"member": "(110), ending 4, whose outer planes as cut, with their depths in Å, are Mo2 0.0; Mo2 0.9; Mo2 1.7; Si2 2.6", "rev-vdW-DF2": 3.6, "r²SCAN+rVV10": 3.88, "optB88-vdW": 3.41, "RPBE": 3.1}], "agreement": {"margin": 0.03, "all methods": {"on_each_member's_sign": {"agree": 15, "disagree": 0}, "on_each_pair's_order": {"agree": 99, "disagree": 0, "too_close_to_tell": 6}}, "r²SCAN+rVV10 against rev-vdW-DF2": {"on_each_member's_sign": {"agree": 15, "disagree": 0}, "on_each_pair's_order": {"agree": 102, "disagree": 0, "too_close_to_tell": 3}, "mean_difference": 0.254, "mean_absolute_difference_as_percent_of_the_mean_size": 8.3, "mean_absolute_difference_in_changes_between_members_as_percent_of_their_mean_size": 4.5}, "optB88-vdW against rev-vdW-DF2": {"on_each_member's_sign": {"agree": 15, "disagree": 0}, "on_each_pair's_order": {"agree": 100, "disagree": 0, "too_close_to_tell": 5}, "mean_difference": -0.194, "mean_absolute_difference_as_percent_of_the_mean_size": 6.3, "mean_absolute_difference_in_changes_between_members_as_percent_of_their_mean_size": 2.3}, "RPBE against rev-vdW-DF2": {"on_each_member's_sign": {"agree": 15, "disagree": 0}, "on_each_pair's_order": {"agree": 101, "disagree": 0, "too_close_to_tell": 4}, "mean_difference": -0.47, "mean_absolute_difference_as_percent_of_the_mean_size": 15.3, "mean_absolute_difference_in_changes_between_members_as_percent_of_their_mean_size": 8.2}}}]}